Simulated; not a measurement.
{"series": "Wet etching by HF with H₃O⁺, with 3 further water molecules: Hf(OH)₃ bound to a metal through O", "what_changes": "the group that leaves", "about": "These values are gathered from the members' own records, and the series may have further members that aren't given here. A pair of members is compared in the methods that have both. The methods disagree on it if two put it in opposite orders, each by more than any stated margin, and it's otherwise too close to tell if one is within that margin. Signs are counted likewise. A percentage is null where the mean size is within the margin. Agreement between methods doesn't show that they're right.", "quantities": [{"quantity": "the free-energy barrier at 25 °C, in kJ/mol, as the largest rise from the separate reactants, their complex or an intermediate", "methods_and_checks": ["Each cluster is a free molecule, whose name gives the bond that breaks after a dash, or as atoms 1 and 2 of its SMILES, and one step's rate isn't a film's etch rate. The functionals' values are def2-TZVPD single points by PySCF 2.15.1, in SMD water unless another continuum is named, on B3LYP-D4's structures, which a learned potential proposed, and with B3LYP-D4's vibrations. Any CCSD(T) is Psi4 1.11's DLPNO, with MP2's correction to the basis limit and ωB97M-V's solvation. The separate reactants are the cluster alone, and the etchant with its waters, each at 1 mol/L but for water, which is pure. Every method's barrier is along the path whose top is the lowest found by ωB97M-V, though it may start from a minimum beside that path, and every method's highest free energy is on that same path, which needn't be the lowest by the other methods. These calculations missed their check against measurements. ωB97M-V's barriers are 13 kJ/mol (17%) off on average for molecules in water, and order 49 of 53 clearly different pairs rightly, but its differences are about as far off as the measured ones are large. Against films' etch rates it's 27 kJ/mol (30%) off for Si, Ge and their compounds, and 44 (54%) too low for metals' oxides. It orders only 24 of 35 clear pairs of films rightly, and wrongly makes nitride faster than silica in dilute HF, and Ge slower than Si in H₂O₂.", "A metal starts with at most four neighbours here, fewer than it has in many solids, and so may react far more easily than its film. Its levels include its uptake of water, which is taken to be fast, so they aren't like for like with a nonmetal's. It can take up only the case's own few waters, which it shares with any second metal, so it may still have too few.", "The etchant's parts start together, and the cost of bringing them together from a dilute bath is left out."], "members": [{"member": "Hf(OH)₃–OHf(OH)₃", "note": "Binding first. Its zero leaves out the coming together of HF and H₃O⁺ from a dilute bath, whose free energy is +21 kJ/mol by ωB97M-V at 1 mol/L, from three waters round each.", "ωB97M-V": 51.6, "PBE0-D3(BJ)": 55.9, "r²SCAN-D4": 49.6, "LC-ωPBE-D3(BJ)": 55.2, "ωB97M-V in C-PCM": 49.6}, {"member": "Hf(OH)₃–OZr(OH)₃", "note": "Binding first. Its zero leaves out the coming together of HF and H₃O⁺ from a dilute bath, whose free energy is +21 kJ/mol by ωB97M-V at 1 mol/L, from three waters round each.", "ωB97M-V": 55.7, "r²SCAN-D4": 53.9, "LC-ωPBE-D3(BJ)": 58.8, "ωB97M-V in C-PCM": 56.5}, {"member": "Hf(OH)₃–OTi(OH)₃", "note": "Binding first. Its zero leaves out the coming together of HF and H₃O⁺ from a dilute bath, whose free energy is +21 kJ/mol by ωB97M-V at 1 mol/L, from three waters round each.", "ωB97M-V": 70.4, "PBE0-D3(BJ)": 69.2, "r²SCAN-D4": 62.2, "LC-ωPBE-D3(BJ)": 73.1, "ωB97M-V in C-PCM": 81.5}, {"member": "Hf(OH)₃–OAl(OH)₂(H₂O)", "note": "Binding first. Its zero leaves out the coming together of HF and H₃O⁺ from a dilute bath, whose free energy is +21 kJ/mol by ωB97M-V at 1 mol/L, from three waters round each.", "ωB97M-V": 46.1, "PBE0-D3(BJ)": 46.9, "r²SCAN-D4": 46.9, "LC-ωPBE-D3(BJ)": 51.1, "ωB97M-V in C-PCM": 54.4}, {"member": "Hf(OH)₃–OY(OH)₂(H₂O)", "note": "Binding first. Its zero leaves out the coming together of HF and H₃O⁺ from a dilute bath, whose free energy is +21 kJ/mol by ωB97M-V at 1 mol/L, from three waters round each.", "ωB97M-V": 52.1, "PBE0-D3(BJ)": 43.0, "r²SCAN-D4": 44.7, "LC-ωPBE-D3(BJ)": 48.6, "ωB97M-V in C-PCM": 55.7}]}, {"quantity": "the path's highest free energy above the separate reactants at 25 °C, in kJ/mol", "methods_and_checks": ["Each cluster is a free molecule, whose name gives the bond that breaks after a dash, or as atoms 1 and 2 of its SMILES, and one step's rate isn't a film's etch rate. The functionals' values are def2-TZVPD single points by PySCF 2.15.1, in SMD water unless another continuum is named, on B3LYP-D4's structures, which a learned potential proposed, and with B3LYP-D4's vibrations. Any CCSD(T) is Psi4 1.11's DLPNO, with MP2's correction to the basis limit and ωB97M-V's solvation. The separate reactants are the cluster alone, and the etchant with its waters, each at 1 mol/L but for water, which is pure. Every method's barrier is along the path whose top is the lowest found by ωB97M-V, though it may start from a minimum beside that path, and every method's highest free energy is on that same path, which needn't be the lowest by the other methods. These calculations missed their check against measurements. ωB97M-V's barriers are 13 kJ/mol (17%) off on average for molecules in water, and order 49 of 53 clearly different pairs rightly, but its differences are about as far off as the measured ones are large. Against films' etch rates it's 27 kJ/mol (30%) off for Si, Ge and their compounds, and 44 (54%) too low for metals' oxides. It orders only 24 of 35 clear pairs of films rightly, and wrongly makes nitride faster than silica in dilute HF, and Ge slower than Si in H₂O₂.", "A metal starts with at most four neighbours here, fewer than it has in many solids, and so may react far more easily than its film. Its levels include its uptake of water, which is taken to be fast, so they aren't like for like with a nonmetal's. It can take up only the case's own few waters, which it shares with any second metal, so it may still have too few.", "The etchant's parts start together, and the cost of bringing them together from a dilute bath is left out."], "members": [{"member": "Hf(OH)₃–OHf(OH)₃", "ωB97M-V": -124.3, "PBE0-D3(BJ)": -83.8, "r²SCAN-D4": -105.5, "LC-ωPBE-D3(BJ)": -114.9, "ωB97M-V in C-PCM": -155.5}, {"member": "Hf(OH)₃–OZr(OH)₃", "ωB97M-V": -114.6, "PBE0-D3(BJ)": -84.5, "r²SCAN-D4": -103.1, "LC-ωPBE-D3(BJ)": -104.9, "ωB97M-V in C-PCM": -146.7}, {"member": "Hf(OH)₃–OTi(OH)₃", "ωB97M-V": -72.5, "PBE0-D3(BJ)": -33.3, "r²SCAN-D4": -56.2, "LC-ωPBE-D3(BJ)": -59.4, "ωB97M-V in C-PCM": -102.8}, {"member": "Hf(OH)₃–OAl(OH)₂(H₂O)", "ωB97M-V": -81.8, "PBE0-D3(BJ)": -51.2, "r²SCAN-D4": -71.1, "LC-ωPBE-D3(BJ)": -71.7, "ωB97M-V in C-PCM": -108.0}, {"member": "Hf(OH)₃–OY(OH)₂(H₂O)", "ωB97M-V": -181.0, "PBE0-D3(BJ)": -139.9, "r²SCAN-D4": -160.5, "LC-ωPBE-D3(BJ)": -169.6, "ωB97M-V in C-PCM": -206.0}], "agreement": {"margin": 4.0, "all methods": {"on_each_member's_sign": {"agree": 5, "disagree": 0}, "on_each_pair's_order": {"agree": 9, "disagree": 0, "too_close_to_tell": 1}}, "PBE0-D3(BJ) against ωB97M-V": {"on_each_member's_sign": {"agree": 5, "disagree": 0}, "on_each_pair's_order": {"agree": 9, "disagree": 0, "too_close_to_tell": 1}, "mean_difference": 36.3, "mean_absolute_difference_as_percent_of_the_mean_size": 31.6, "mean_absolute_difference_in_changes_between_members_as_percent_of_their_mean_size": 12.3}, "r²SCAN-D4 against ωB97M-V": {"on_each_member's_sign": {"agree": 5, "disagree": 0}, "on_each_pair's_order": {"agree": 9, "disagree": 0, "too_close_to_tell": 1}, "mean_difference": 15.6, "mean_absolute_difference_as_percent_of_the_mean_size": 13.5, "mean_absolute_difference_in_changes_between_members_as_percent_of_their_mean_size": 10.4}, "LC-ωPBE-D3(BJ) against ωB97M-V": {"on_each_member's_sign": {"agree": 5, "disagree": 0}, "on_each_pair's_order": {"agree": 10, "disagree": 0}, "mean_difference": 10.7, "mean_absolute_difference_as_percent_of_the_mean_size": 9.4, "mean_absolute_difference_in_changes_between_members_as_percent_of_their_mean_size": 3.5}, "ωB97M-V in C-PCM against ωB97M-V": {"on_each_member's_sign": {"agree": 5, "disagree": 0}, "on_each_pair's_order": {"agree": 10, "disagree": 0}, "mean_difference": -29.0, "mean_absolute_difference_as_percent_of_the_mean_size": 25.2, "mean_absolute_difference_in_changes_between_members_as_percent_of_their_mean_size": 7.4}}}]}